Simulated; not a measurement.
{"formula": "Ca6PtO8", "space_group": "Fm-3m", "property": "effective masses", "method": {"name": "r²SCAN without spin–orbit coupling or phonons, as the bare bands' conductivity masses, averaged over each edge's carriers at 300 K", "program": "The DFT code and BoltzTraP2 26.3.1", "known_error": "We have no test on the edges of a gap that may lie between d levels, whose masses depend strongly on the functional."}, "notes": ["The distance to the next band is the least at one k-point, among the states within 0.1 eV of the edge.", "Spin–orbit coupling on its heavy atoms can change the masses markedly.", "The remaining notes are on the crystal's structure and ground state.", "In our tests on compounds of Rh, Ir, Pd, Pt or Au with oxygen or a halogen, the gap in r²SCAN was typically 30 to 50% narrower than HSE06's, which may itself be too wide.", "With spin–orbit coupling a gap in r²SCAN is usually too narrow, so it needn't be nearer the real one than the gap without."], "structure": {"cell": {"a": 9.444}, "sites": [["Ca", "24d", 0, 0.25, 0.25], ["Pt", "4a", 0, 0, 0], ["O", "8c", 0.25, 0.25, 0.25], ["O", "24e", 0.2206, 0, 0]], "relaxed_in": "r²SCAN", "starting_structure": "a guess, made by putting other elements into another crystal's structure, and relaxing or resizing it with learned potentials"}, "values": {"electron_mass_mₑ": 0.83, "electron_density_of_states_mass_mₑ": 1.7, "effective_density_of_conduction_states_at_300_K_per_cm3": 5.4e+19, "conduction_bottom_at": "X", "distance_to_the_next_conduction_band_eV": 0.84, "hole_mass_mₑ": 2.6, "hole_density_of_states_mass_mₑ": 11, "effective_density_of_valence_states_at_300_K_per_cm3": 9.3e+20, "valence_top_at": "X", "distance_to_the_next_valence_band_eV": 0.0}, "ground_state": {"method": "r²SCAN", "program": "dft", "energy_above_hull_meV_per_atom": 0, "magnetic_order": "none"}, "notes_on_the_results": {"notes": ["Two bands meet at the valence top."]}, "run_times": {"this_property": ["r²SCAN single point with band energies (15 atoms, 4×4×4 k-mesh, bands at 16 k-points): 11 s on 4 vCPUs (AMD EPYC).", "r²SCAN single point with band energies, 4 runs (15 atoms, 4×4×4 k-mesh): from 8 s (bands at 73 k-points) to 18 s (bands at 320 k-points) on 16 vCPUs (AMD EPYC), summing to 44 s.", "BoltzTraP2, band interpolation and Boltzmann transport (15 atoms, 4 bands, 193 irreducible k-points): 5 s on 4 vCPUs (AMD EPYC).", "Together these used 13 vCPU-minutes."]}}